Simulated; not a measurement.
{"formula": "PdTiSe2", "space_group": "P2_1/c", "property": "Bader charges", "method": {"name": "r²SCAN+rVV10, with Bader's analysis of the density", "program": "our DFT code", "known_error": "In our tests on over 100 crystals, our DFT code's and VASP's mean charges of an element differed by 0.01 e in the median, and by about 0.3 e at most, in perchlorates, where our DFT code's match a calculation with all the electrons."}, "notes": ["Sites are numbered by element in the order of the structure's list, and are given only where an element's atoms differ by 0.05 e or more.", "A Bader charge is not an oxidation state: in a salt it's usually smaller, and in an alloy it also counts how the atoms share the space.", "Our own script averages the atoms' charges, and gives any maximum of the density on a bond between two like atoms of a non-metal or metalloid to those atoms.", "Electrons between the atoms, as in an electride, count as an atom's unless the density has a maximum there."], "caution": "The crystal's structure or ground state is in some doubt; see the notes after the results.", "values": {"mean_charges_e": {"Pd": -0.31, "Ti": 1.62, "Se": -0.65}, "charges_of_unlike_sites_e": {"Se1": -0.74, "Se2": -0.56}, "mean_basin_volumes_Å3": {"Pd": 18.6, "Ti": 9.9, "Se": 28.9}}, "structure": {"cell": {"a": 7.533, "b": 6.397, "c": 7.935, "beta": 115.39}, "sites": [["Pd", "4e", 0.1183, 0.1622, 0.057], ["Ti", "4e", 0.0538, 0.5447, 0.822], ["Se", "4e", 0.21, 0.7009, 0.1665], ["Se", "4e", 0.3225, 0.2078, 0.3955]], "relaxed_in": "r²SCAN+rVV10", "starting_structure": "a guess, made by putting other elements into a known structure and scaling its cell"}, "ground_state": {"method": "r²SCAN+rVV10", "program": "our DFT code", "energy_above_hull_meV_per_atom": 128, "magnetic_order": "none"}, "notes_on_the_results": {"notes": ["The remaining notes are on the crystal's structure and ground state.", "The ground state's bands, in r²SCAN+rVV10, touch or overlap only slightly, and that functional can close a real gap."]}, "run_times": {"this_property": ["Our DFT code, r²SCAN+rVV10 single point with Bader charges (16 atoms, 256 k-points): 60 s on 16 vCPUs (Intel Xeon)."]}}